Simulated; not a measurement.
{"material": "Cmc2₁ Al₄CO₄(010) on P-4m2 Si₃Ge(210) [diamond structure (310)]", "family": "junctions of semiconductors and insulators", "design": {"substrate": "Si3Ge", "film": "Al4CO4", "fit": 1}, "method": "One abrupt interface between two stoichiometric slabs in vacuum, at 0 K, with the film strained to the substrate. Indices are on the axes of each space group's standard setting. Each crystal was relaxed beforehand in r²SCAN+rVV10 in VASP. The learned potential PET-MAD ranked its faces and endings, and with D3 chose the arrangement, and but for magnetic metals and some other magnets set the film's thinning and inner displacements and each slab's far face, which DFT holds as they are. r²SCAN+rVV10 in our DFT code (PAW, 480 eV, dipole correction) relaxed up to 6 Å on each side of the interface, and the same atoms of each slab alone, for up to three pairs of endings. The values are those of the pair with the highest work of separation less the cost of its two cuts, which is the potential's less what the bare slabs gain in DFT. Band edges are those of the unstrained bulk crystals in HSE06, plus any spin–orbit shift from r²SCAN in VASP, lined up by the atoms' potentials in each slab's middle, and followed to the interface along any field there.", "check_against_measurements": {"summary": "The valence offsets were compared with published measurements on 103 pairs, whatever face was measured, and the conduction offsets on 40, many of them derived from measured gaps. They were 0.91 and 0.93 eV off (root mean square). Half of the valence offsets were within 0.38 eV, but 19 missed by over 1 eV, and the worst by 3.9 eV. Sorted afterwards, those with a face that is said to be made neutral by a partly filled plane, or with a warning of a field, did no better than predicting no change, and those with a gap of over 6 eV were about 1.2 eV off. The work and the dipole are unchecked. About a fifth of the library was added after this comparison: most of its magnets, ordered alloys and semimetals, every crystal of over 24 atoms, and those with Pr, Nd or a noble gas.", "properties": {"valence offset": {"bar": "missed, with a mean error in a change of 0.92 eV, against a bar of 0.35 and 1.76 for predicting no change", "least_change_taken_as_resolved": "0.95 eV"}, "conduction offset": {"bar": "missed, with a mean error in a change of 0.70 eV, against a bar of 0.35 and 1.42 for predicting no change", "least_change_taken_as_resolved": "0.95 eV"}}}, "warnings": ["Under this face, Si₃Ge's ordered cell has planes with unlike shares of Si and Ge, where a random alloy's are alike. So its bare levels and the values belong to this ordering and ending, and needn't be the alloy's.", "Si₃Ge is a small ordered cell, which stands for a crystal whose mixed atoms are usually disordered. Its gap and band edges may differ from a random one's by a few tenths of an eV.", "Nothing tests how far the two crystals would react in time, or whether this interface could be grown. Other faces, endings or oxygen contents can give very different values."], "caution": "Some of these results are doubtful; see the notes after them.", "substrate": {"formula": "Si3Ge", "space_group": "P-4m2", "lattice_lengths_A": [3.868, 3.868, 5.496], "face": "(210)", "cells_in_the_ending": 1, "outer_planes_before_relaxing": "Si, SiGe at 0.9 Å, Si₂ at 1.7 Å, SiGe at 2.6 Å (the cut goes through a plane of Si₂, and leaves it partly filled, with Si)", "on_the_relaxed_bare_face": "each element's outermost atom lies at a depth of 0.0 Å for Ge and 0.2 Å for Si", "hse06_gap_eV": 0.82, "r2scan_rvv10_gap_without_spin_orbit_coupling_eV": 0.47, "spin_orbit_coupling_included": true, "bare_ionisation_energy_eV": 5.24, "bare_electron_affinity_eV": 4.42}, "film": {"formula": "Al4CO4", "space_group": "Cmc2_1", "lattice_lengths_A": [5.732, 8.5, 9.073], "face": "(010)", "cells_in_the_ending": 1, "outer_planes_before_relaxing": "O, Al₂C at 1.1 Å, Al at 1.7 Å, AlO₃ at 2.1 Å", "on_the_relaxed_bare_face": "each element's outermost atom lies at a depth of 0.0 Å for O, 0.4 Å for C and 0.8 Å for Al", "note": "The lattice lengths are the unstrained crystal's, and the bare levels the strained film's.", "hse06_gap_eV": 5.21, "r2scan_rvv10_gap_without_spin_orbit_coupling_eV": 4.27, "spin_orbit_coupling_included": false, "bare_ionisation_energy_eV": 8.36, "bare_electron_affinity_eV": 3.16}, "fit": "1 cell of Al₄CO₄(010) on 1 of Si₃Ge(210), with [100] along [001], in 47.5 Å² and 148 atoms; the film is strained by −4.1% and −4.7% in the plane and +4.9% along its normal", "values": {"valence_offset_eV": -3.51, "conduction_offset_eV": 0.87, "work_of_separation_J_per_m2": 1.88, "shortest_distance_across_A": 1.74, "interface_dipole_eV": -0.39, "alignment": "straddling (type I), with the lower conduction edge in Si₃Ge and the higher valence edge in Si₃Ge"}, "standard_errors": {}, "definitions": {"valence_offset_eV": "The film's valence edge less the substrate's.", "conduction_offset_eV": "The film's conduction edge less the substrate's.", "work_of_separation_J_per_m2": "The energy to part the interface into two relaxed slabs, with the film still strained.", "shortest_distance_across_A": "The shortest distance between an atom of the substrate and one of the film.", "interface_dipole_eV": "How far joining raises the film's levels against the substrate's, from where a common vacuum level puts them."}, "search": ["the learned potential PET-MAD, with D3's dispersion, relaxed 32 placings, and has a work of separation of 1.90 J/m² for this one", "Si₃Ge ends, before relaxing and in one cell of its face, in Si, SiGe at 0.9 Å, Si₂ at 1.7 Å, SiGe at 2.6 Å (the cut goes through a plane of Si₂, and leaves it partly filled, with Si)", "Al₄CO₄ ends, before relaxing and in one cell of its face, in O, Al₂C at 1.1 Å, Al at 1.7 Å, AlO₃ at 2.1 Å", "Si₃Ge's indices are on its ordered cell's axes, and its (210) is the (310) face of its parent diamond structure", "the far face of Si₃Ge, away from the interface, is capped with hydrogen, which the count of atoms includes"], "other_endings": [], "bonding": "shortest distance across 1.74 Å (O–Si, the film's atom first); contacts within 1.17 times their covalent radii and 0.7 Å of both atoms' shortest: O–Si 2.1 per nm² at 1.74 Å, C–Si 2.1 per nm² at 1.89 Å, Al–Si 2.1 per nm² at 2.56 Å", "structure": {"cell_A": [[5.496, 0.0, 0.0], [0.0, 8.649, 0.0], [0.0, 0.0, 60.48]], "symbols": "Si Ge Si Si Si Ge Si Si Si Ge Si Si Si Ge Si Si Si Ge Si Si Si Ge Si Si Si Ge Si Si Si Ge Si Si Si Ge Si Si Si Ge Si Si Si Ge Si Si Si Ge Si Si Si Ge Si Si H H H H H H O C Al Al Al O O Al O O Al O O Al Al Al O C C O Al Al Al O O Al O O Al O O Al Al Al O C C O Al Al Al O O Al O O Al O O Al Al Al O C C O Al Al Al O O Al O O Al O O Al Al Al O C C O Al Al Al O O Al O O Al O O Al Al Al C O", "substrate_atoms": 58, "positions_from_the_learned_potential_A": [[2.99, 4.6, 8.2], [0.11, 1.83, 9.06], [1.39, 6.06, 9.1], [2.69, 7.75, 10.03], [4.09, 3.45, 9.93], [5.5, 5.16, 10.81], [1.4, 0.88, 10.82], [2.75, 2.6, 11.67], [4.1, 6.9, 11.69], [5.49, 0.0, 12.54], [1.41, 4.33, 12.55], [2.75, 6.05, 13.42], [4.08, 1.73, 13.41], [0.0, 3.46, 14.27], [1.4, 7.78, 14.27], [2.75, 0.86, 15.14], [4.09, 5.19, 15.14], [0.0, 6.92, 16.0], [1.4, 2.59, 16.0], [2.75, 4.32, 16.87], [4.09, 0.0, 16.87], [0.0, 1.73, 17.73], [1.4, 6.05, 17.73], [2.75, 7.78, 18.6], [4.09, 3.46, 18.6], [0.0, 5.19, 19.46], [1.4, 0.86, 19.46], [2.75, 2.59, 20.33], [4.09, 6.92, 20.33], [0.0, 0.0, 21.19], [1.4, 4.32, 21.19], [2.75, 6.05, 22.06], [4.09, 1.73, 22.06], [0.0, 3.46, 22.92], [1.4, 7.78, 22.92], [2.75, 0.86, 23.79], [4.09, 5.19, 23.79], [0.0, 6.92, 24.65], [1.4, 2.59, 24.65], [2.72, 4.33, 25.49], [4.13, 0.02, 25.51], [5.49, 1.77, 26.42], [1.4, 6.04, 26.41], [2.76, 7.8, 27.2], [3.99, 3.49, 27.26], [5.42, 5.15, 28.11], [1.53, 0.92, 28.08], [2.78, 2.65, 29.13], [4.26, 7.13, 28.87], [0.39, 8.55, 29.84], [0.81, 3.88, 30.0], [4.63, 1.9, 30.56], [4.03, 5.46, 7.57], [2.48, 3.71, 7.13], [4.93, 0.76, 8.22], [1.05, 2.55, 8.1], [0.54, 6.64, 8.02], [3.54, 8.23, 8.91], [3.54, 3.27, 53.35], [0.79, 1.12, 52.93], [4.84, 2.2, 52.58], [2.24, 2.21, 52.58], [3.54, 4.38, 51.84], [5.01, 3.61, 51.41], [2.07, 3.61, 51.41], [0.79, 8.62, 51.51], [3.54, 1.33, 51.68], [3.54, 5.77, 50.76], [0.79, 3.85, 50.29], [2.1, 8.0, 50.5], [4.98, 8.0, 50.49], [3.54, 0.39, 50.22], [2.27, 6.43, 49.64], [4.81, 6.43, 49.65], [0.79, 2.43, 49.24], [0.79, 5.41, 49.2], [3.54, 0.98, 48.4], [3.54, 6.77, 48.39], [2.07, 2.03, 48.04], [5.01, 2.03, 48.04], [0.79, 4.61, 47.47], [2.22, 3.57, 47.16], [4.87, 3.57, 47.16], [3.54, 8.14, 47.16], [0.79, 1.27, 47.09], [0.79, 5.6, 46.06], [3.54, 3.81, 45.99], [4.87, 7.9, 45.99], [2.21, 7.9, 45.99], [0.79, 0.28, 45.68], [5.02, 6.36, 45.09], [2.06, 6.36, 45.09], [3.54, 2.42, 44.85], [3.54, 5.31, 44.78], [0.79, 0.98, 43.91], [0.79, 6.74, 43.84], [4.81, 2.04, 43.6], [2.27, 2.03, 43.6], [3.54, 4.61, 43.01], [4.96, 3.57, 42.7], [2.12, 3.57, 42.7], [0.79, 8.14, 42.7], [3.54, 1.27, 42.63], [3.54, 5.6, 41.6], [0.79, 3.81, 41.53], [2.12, 7.9, 41.54], [4.96, 7.9, 41.54], [3.54, 0.28, 41.22], [2.27, 6.36, 40.63], [4.81, 6.36, 40.63], [0.79, 2.42, 40.39], [0.79, 5.31, 40.32], [3.54, 0.98, 39.45], [3.54, 6.74, 39.38], [2.06, 2.04, 39.14], [5.02, 2.03, 39.14], [0.79, 4.61, 38.55], [2.22, 3.57, 38.24], [4.87, 3.57, 38.24], [3.54, 8.14, 38.24], [0.79, 1.27, 38.17], [0.79, 5.6, 37.14], [3.54, 3.81, 37.07], [4.87, 7.9, 37.08], [2.21, 7.9, 37.08], [0.79, 0.27, 36.78], [5.03, 6.36, 36.15], [2.08, 6.35, 36.18], [3.52, 2.39, 36.01], [3.54, 5.3, 35.82], [0.79, 0.94, 35.0], [0.83, 6.72, 34.92], [4.8, 1.99, 34.78], [2.26, 2.0, 34.75], [3.49, 4.62, 34.03], [4.92, 3.54, 33.88], [2.1, 3.49, 33.77], [0.86, 8.1, 33.76], [3.54, 1.15, 33.87], [3.52, 5.55, 32.57], [0.71, 3.77, 32.72], [2.2, 7.91, 32.56], [4.97, 7.78, 32.69], [3.67, 0.32, 32.37], [2.24, 6.38, 31.57], [4.86, 6.31, 31.63], [0.83, 5.11, 31.41], [3.55, 6.66, 30.38]], "relaxed_positions_A": [[2.99, 4.6, 8.2], [0.11, 1.83, 9.06], [1.39, 6.06, 9.1], [2.69, 7.75, 10.03], [4.09, 3.45, 9.93], [5.5, 5.16, 10.81], [1.4, 0.88, 10.82], [2.75, 2.6, 11.67], [4.1, 6.9, 11.69], [5.49, 0.0, 12.54], [1.41, 4.33, 12.55], [2.75, 6.05, 13.42], [4.08, 1.73, 13.41], [0.0, 3.46, 14.27], [1.4, 7.78, 14.27], [2.75, 0.86, 15.14], [4.09, 5.19, 15.14], [0.0, 6.92, 16.0], [1.4, 2.59, 16.0], [2.75, 4.32, 16.87], [4.09, 0.0, 16.87], [0.0, 1.73, 17.73], [1.4, 6.05, 17.73], [2.75, 7.78, 18.6], [4.09, 3.46, 18.6], [0.0, 5.19, 19.46], [1.4, 0.86, 19.46], [2.75, 2.59, 20.33], [4.09, 6.92, 20.33], [0.0, 0.0, 21.19], [1.4, 4.32, 21.19], [2.75, 6.05, 22.06], [4.09, 1.73, 22.06], [0.0, 3.46, 22.92], [1.4, 7.78, 22.92], [2.75, 0.86, 23.79], [4.09, 5.19, 23.79], [0.0, 6.92, 24.65], [1.4, 2.59, 24.65], [2.72, 4.33, 25.49], [4.14, 0.02, 25.51], [5.5, 1.78, 26.43], [1.4, 6.04, 26.41], [2.77, 7.79, 27.2], [3.99, 3.49, 27.25], [5.42, 5.15, 28.1], [1.53, 0.91, 28.07], [2.78, 2.64, 29.12], [4.27, 7.12, 28.86], [0.39, 8.55, 29.82], [0.82, 3.89, 29.99], [4.62, 1.89, 30.55], [4.03, 5.46, 7.57], [2.48, 3.71, 7.13], [4.93, 0.76, 8.22], [1.05, 2.55, 8.1], [0.54, 6.64, 8.02], [3.54, 8.23, 8.91], [3.55, 3.27, 53.36], [0.79, 1.12, 52.94], [4.84, 2.2, 52.59], [2.25, 2.2, 52.6], [3.55, 4.38, 51.85], [5.01, 3.6, 51.42], [2.07, 3.61, 51.42], [0.8, 8.62, 51.52], [3.54, 1.33, 51.69], [3.54, 5.77, 50.78], [0.8, 3.85, 50.3], [2.1, 8.0, 50.51], [4.99, 8.0, 50.51], [3.54, 0.39, 50.24], [2.27, 6.43, 49.66], [4.82, 6.43, 49.66], [0.8, 2.43, 49.25], [0.8, 5.41, 49.21], [3.54, 0.98, 48.41], [3.55, 6.77, 48.4], [2.08, 2.03, 48.05], [5.01, 2.03, 48.05], [0.8, 4.6, 47.48], [2.22, 3.57, 47.17], [4.87, 3.57, 47.17], [3.54, 8.13, 47.17], [0.8, 1.27, 47.1], [0.8, 5.6, 46.07], [3.55, 3.81, 46.0], [4.87, 7.9, 46.0], [2.22, 7.89, 46.01], [0.8, 0.28, 45.69], [5.03, 6.36, 45.1], [2.07, 6.36, 45.1], [3.55, 2.42, 44.86], [3.55, 5.31, 44.79], [0.8, 0.98, 43.92], [0.8, 6.74, 43.85], [4.82, 2.04, 43.61], [2.28, 2.03, 43.61], [3.55, 4.6, 43.02], [4.97, 3.57, 42.71], [2.12, 3.57, 42.71], [0.8, 8.13, 42.71], [3.55, 1.27, 42.64], [3.55, 5.6, 41.61], [0.8, 3.81, 41.54], [2.12, 7.9, 41.55], [4.97, 7.89, 41.55], [3.55, 0.28, 41.23], [2.28, 6.36, 40.64], [4.82, 6.36, 40.64], [0.8, 2.42, 40.41], [0.8, 5.31, 40.33], [3.55, 0.98, 39.46], [3.55, 6.74, 39.39], [2.07, 2.04, 39.15], [5.03, 2.03, 39.15], [0.8, 4.6, 38.57], [2.22, 3.57, 38.25], [4.87, 3.57, 38.25], [3.54, 8.13, 38.26], [0.8, 1.27, 38.18], [0.8, 5.6, 37.15], [3.55, 3.81, 37.08], [4.87, 7.9, 37.09], [2.22, 7.89, 37.09], [0.8, 0.27, 36.78], [5.03, 6.36, 36.16], [2.08, 6.36, 36.19], [3.53, 2.38, 36.02], [3.55, 5.29, 35.84], [0.79, 0.94, 35.01], [0.84, 6.72, 34.92], [4.79, 1.99, 34.78], [2.28, 1.99, 34.77], [3.49, 4.62, 34.04], [4.92, 3.54, 33.89], [2.11, 3.49, 33.8], [0.87, 8.11, 33.77], [3.54, 1.17, 33.87], [3.51, 5.58, 32.6], [0.72, 3.81, 32.76], [2.2, 7.94, 32.55], [4.98, 7.79, 32.7], [3.68, 0.34, 32.36], [2.24, 6.4, 31.56], [4.85, 6.31, 31.65], [0.83, 5.12, 31.42], [3.56, 6.68, 30.39]], "largest_force_eV_per_A": 0.034}, "notes_on_the_results": {"warnings": ["Si₃Ge's bare levels, and so the dipole, are those of its partly filled plane, and may be far from a real surface's. So may the line-up, where the crystals hardly bond.", "Alone, the slab of Si₃Ge has rearranged, moving an atom of Si by 1.3 Å. Its bare levels are that slab's, and the work is measured against it."]}, "run_times": ["structure search with the learned potential PET-MAD and D3 (148 atoms): 280 s on 16 vCPUs (Intel Xeon).", "r²SCAN+rVV10 potentials and edges of a bulk crystal in our DFT code, 2 runs (4 to 18 atoms): 4 to 7 s each on 16 vCPUs (AMD EPYC).", "HSE06 band edges of a bulk crystal in our DFT code, 2 runs (4 to 18 atoms): 7 to 10 s each on 16 vCPUs (AMD EPYC).", "r²SCAN+rVV10 relaxation of a slab in our DFT code, 3 runs (58 to 148 atoms): 115 to 553 s each on 16 vCPUs (Intel Xeon).", "r²SCAN+rVV10 single point of a slab in our DFT code, 3 runs (58 to 148 atoms): 41 to 279 s each on 16 vCPUs (Intel Xeon)."]}